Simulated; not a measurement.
{"formula": "SrRh2Ge", "space_group": "Cmcm", "property": "Bader charges", "method": {"name": "r²SCAN, with Bader's analysis of the density", "program": "our DFT code", "known_error": "In our tests on over 100 crystals, our DFT code's and VASP's mean charges of an element differed by 0.01 e in the median, and by about 0.3 e at most, in perchlorates, where our DFT code's match a calculation with all the electrons."}, "notes": ["Sites are numbered by element in the order of the structure's list, and are given only where an element's atoms differ by 0.05 e or more.", "A Bader charge is not an oxidation state: in a salt it's usually smaller, and in an alloy it also counts how the atoms share the space.", "Our own script averages the atoms' charges, and gives any maximum of the density on a bond between two like atoms of a non-metal or metalloid to those atoms.", "Electrons between the atoms, as in an electride, count as an atom's unless the density has a maximum there."], "structure": {"cell": {"a": 4.348, "b": 17.339, "c": 4.204}, "sites": [["Sr", "4c", 0, 0.0966, 0.25], ["Rh", "4c", 0, 0.46, 0.25], ["Rh", "4c", 0, 0.751, 0.25], ["Ge", "4c", 0, 0.3212, 0.25]], "relaxed_in": "r²SCAN", "starting_structure": "a guess, made by putting other elements into another crystal's structure, and relaxing or resizing it with learned potentials"}, "values": {"mean_charges_e": {"Sr": 1.38, "Rh": -0.74, "Ge": 0.11}, "charges_of_unlike_sites_e": {"Rh1": -0.9, "Rh2": -0.59}, "mean_basin_volumes_Å3": {"Sr": 17.7, "Rh": 22.4, "Ge": 16.7}}, "ground_state": {"method": "r²SCAN", "program": "our DFT code", "energy_above_hull_meV_per_atom": 0, "magnetic_order": "none"}, "run_times": {"this_property": ["Our DFT code, r²SCAN single point with Bader charges (8 atoms, 512 k-points): 31 s on 4 vCPUs (AMD EPYC)."]}}